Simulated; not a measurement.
{"reaction": "CuI + SiCl2 → Cu(SiCl2I)", "what": "Insertion in the gas: SiCl2 inserts into the Cu–I bond.", "about": "One reaction of two uncharged molecules in the gas. The first is a precursor for atomic layer or chemical vapour deposition, a fragment of one or the product of its earlier exchanges, and the other a co-reactant, etchant, by-product or radical that it may meet. Such reactions run where doses overlap, and are only analogues of those on a surface. The reaction was listed by rule, so the same pair may react faster in another way, and its molecules may never have been made. Each is taken as a monomer, though some, such as BH3 and many of Al's, dimerise. Formulas show which atoms are joined, and no multiple bonds.", "method": {"program": "PySCF 2.15.1, in Gaussian basis sets with density fitting. Elements beyond Kr have scalar-relativistic core potentials, and lighter ones no relativity.", "search": "The learned potential OrbMol-v2 searched each molecule's shapes, conformers and spins. It sought the path from random guesses with the bonds half made, and by drawing the free molecules together, and followed each saddle down on both sides. Isomers of one complex are taken to interconvert freely.", "structures": "The lowest few forms of each molecule and the lowest path's saddles were relaxed in ωB97X-D3(BJ), in def2-TZVP with def2-SVP on C and H. So were that path's intermediates, and the reactants' complex and the deepest one where the potential binds them by over 34 kJ/mol, in one whole spin. That functional also gave the harmonic vibrations (by finite differences), the dipoles, the Mayer bond orders and the Hirshfeld charges, whose free atoms are spherical, spin-restricted Hartree–Fock ones.", "energies": "Single points on those structures in def2-TZVPD, with no counterpoise correction. ωB97M-V is the main method, and each molecule has the spin that is lowest in it. Open shells are unrestricted, and so is a singlet saddle, pair's complex or molecule with a partly filled d shell, where ωB97X-D3(BJ) finds that lower. Those states were tested for stability only in that functional, from which the others start. The d⁰ molecules of Cr, Ru and Os were tested too, unless a doubt says otherwise, but are taken as open shells only where all four functionals prefer that by 8 kJ/mol or more, since exact exchange favours it. Other singlet molecules are restricted and untested. r²SCAN has no exact exchange, and usually puts barriers too low. Spin–orbit coupling is left out, but for the levels of free O, OH and halogen atoms, which are from separate first-order PBE0 runs in our DFT code.", "CCSD(T)": "On restricted Hartree–Fock orbitals with a frozen core, in def2-TZVPP, plus MP2's change on going to def2-QZVPP. It isn't extrapolated to a complete basis. Transition metals' outer s and p shells, and the d shells of Ga to Br and In to I, are correlated in these valence bases with no counterpoise correction, which overbinds their saddles and complexes (by up to 26 kJ/mol, or 39%, in a few tests in MP2).", "thermal_terms": "Ideal gases at 1 bar, of rigid rotors with unscaled harmonic vibrations, each in one conformer. The entropy of modes under about 100 cm⁻¹ is damped by Grimme's formula. All the methods share these terms.", "rates": "Transition-state theory from the free reactants over each saddle, with Eckart's tunnelling. That is in series with their meeting, as hard spheres 5 Å across, and with the products' parting, by detailed balance with such a meeting (or for a single product, with its falling apart at kT/h). They're forward rates, in the limit of high pressure, with any complex in a steady state. An error of 10 kJ/mol changes one eightfold at 300 °C. The shared entropies' error can be tenfold too, and isn't in the spread."}, "known_errors": ["Against measurements on small molecules, ωB97M-V missed three of our five marks. Its reaction enthalpies are off by 7 kJ/mol on average (8%) in 27 cases with no transition metal, which passed, and by 20 (24%) in 14 with one, which missed. Its 16 rates of abstraction are off threefold on average, which passed. Its 12 other rates are off twentyfold, and their changes between like cases by 106%, which missed. The worst are its only two of transition metals: Ti(NMe2)4 with NH3 is ten million times too slow, for no known reason, and Fe(CO)4 with H2, which changes spin, 20,000 times too fast. Its 20 activation energies are off by 7 kJ/mol (42%), which missed. In that order CCSD(T), which lacks that Ti case, is off by 6%, 16%, elevenfold, eightfold and 21%. Four more cases have no calculated rate. Nearly all the rates are of silanes and germanes, and none is of Mo, W, Ru, Rh or Ir, nor of an exchange between centres, a silylation, an addition to an oxo or a transfer of O.", "In 47 random cases with a rate, most of them small, a separate search from other random starts gave one over ten times higher in 1 (2%), by 300,000 times, and over ten times lower in 2.", "DFT refines only the potential's lowest saddle for a stage, unless that fails. "], "molecules": {"CuI": {"spin": "singlet", "reacting_bonds": ["Cu–I 2.37 Å, order 1.04"], "charges_e": ["Cu +0.36"], "dipole_D": 5.15, "symmetry_number": 1}, "SiCl2": {"spin": "singlet", "dipole_D": 0.89, "symmetry_number": 2}, "Cu(SiCl2I)": {"spin": "singlet", "reacting_bonds": ["Cu–Si 2.23 Å, order 1.04", "Si–I 2.43 Å, order 1.14"], "charges_e": ["Cu +0.30", "Si +0.07"], "dipole_D": 5.41, "symmetry_number": 1}}, "the_parted_bond_in_the_product": "Cu–I 3.85 Å, order 0.05", "reaction_enthalpy_at_298_K_kJ_mol": {"ωB97M-V": -113.8, "PW6B95-D3(BJ)": -125.0, "PBE0-D3(BJ)": -140.3, "r²SCAN-D4": -150.5, "CCSD(T)": -125.1, "range": "36.7 kJ/mol, 28% of their mean size", "signs": "agree"}, "of_which_zero_point_kJ_mol": 5.2, "reaction_entropy_at_298_K_J_mol_K": -149.7, "ωB97M-V_reaction_free_energy_at_1_bar_kJ_mol": {"100 °C": -57.4, "200 °C": -41.6, "300 °C": -26.0, "400 °C": -10.4}, "paths": [{"whole_spin": "singlet", "tries": 64, "path": "The lowest found. A lower one may exist.", "stages": [{"no_barrier": "On the potential the free reactants can fall together into an intermediate with both the old and the new bonds with no barrier. ωB97X-D3(BJ) single points at 26 places on that approach, from +0 to -131 kJ/mol over those molecules in their lowest spins, show none over 4 kJ/mol, though one between two of them wouldn't show, and that functional and basis tend to bind more than ωB97M-V does."}, {"saddle_between": "an intermediate with both the old and the new bonds and the product, by descents in DFT", "imaginary_mode_cm-1": "69i", "enthalpy_over_the_free_reactants_at_298_K_kJ_mol": {"ωB97M-V": -91.1, "PW6B95-D3(BJ)": -104.9, "PBE0-D3(BJ)": -116.9, "r²SCAN-D4": -128.2, "CCSD(T)": -103.0, "range": "37.1 kJ/mol, 34% of their mean size", "signs": "agree"}, "of_which_zero_point_kJ_mol": 4.2, "entropy_at_298_K_J_mol_K": -162.4, "parting": ["Cu–I 2.87 Å, order 0.25"], "forming": ["Cu–Si 2.20 Å, order 0.98", "Si–I 2.54 Å, order 0.92"], "charge_on_the_first_reactants_atoms_e": 0.18, "structure_Å": "Cu 0.00 0.00 0.00; I 1.08 2.65 0.26; Cl -2.00 2.34 2.22; Si -0.34 1.21 1.81; Cl 0.70 1.10 3.57"}], "lowest_complexes_found": [{"what": "the reactants' complex", "enthalpy_over_the_free_reactants_at_298_K_kJ_mol": {"ωB97M-V": -126.2, "PW6B95-D3(BJ)": -131.1, "PBE0-D3(BJ)": -143.7, "r²SCAN-D4": -178.9, "range": "52.7 kJ/mol, 36% of their mean size", "signs": "agree"}, "entropy_at_298_K_J_mol_K": -147.0, "parting": ["Cu–I 2.39 Å, order 1.07"], "forming": ["Cu–Si 2.19 Å, order 0.99", "Si–I 4.58 Å, order 0.08"], "charge_on_the_first_reactants_atoms_e": -0.17}]}], "rates": {"°C": [100, 200, 300, 400], "log10_rate_constant_cm3_per_molecule_and_s": {"ωB97M-V": [-9.6, -9.5, -9.5, -9.4], "PW6B95-D3(BJ)": [-9.6, -9.5, -9.5, -9.4], "PBE0-D3(BJ)": [-9.6, -9.5, -9.5, -9.4], "r²SCAN-D4": [-9.6, -9.5, -9.5, -9.4], "CCSD(T)": [-9.6, -9.5, -9.5, -9.4], "range": [0.0, 0.0, 0.0, 0.0]}, "ωB97M-V_log10_chance_per_collision": [0.0, 0.0, 0.0, 0.0], "ωB97M-V_limited_at_300_°C_by": "the reactants' meeting, so this is only a ceiling, and the need to line up can make the real rate far lower", "ωB97M-V_tunnelling_factor_at_the_highest_saddle": [1.0, 1.0, 1.0, 1.0]}, "doubts": ["A single product has to lose its energy in collisions, so at a reactor's low pressure the rate can be far lower, or the product may fall apart in another way.", "Some of these results are doubtful; see the notes after them."], "notes_on_the_results": {"doubts": ["Its highest saddle lies below the free reactants in electronic energy, where transition-state theory overstates the rate."]}, "run_times": ["search over shapes, conformers and spins, with the learned potential OrbMol-v2, 3 runs (2 to 5 atoms): 10 to 15 s each on 4 vCPUs (AMD EPYC).", "ωB97X-D3(BJ) relaxations and vibrations, and single points in four functionals, in PySCF, 2 runs (2 to 5 atoms): 67 to 1,043 s each on 16 vCPUs (AMD EPYC).", "ωB97X-D3(BJ) relaxations and vibrations, and single points in four functionals, in PySCF (3 atoms): 74 s on 4 vCPUs (AMD EPYC).", "search for a reaction's path, with the learned potential OrbMol-v2 (5 atoms): 60 s on 16 vCPUs (AMD EPYC).", "ωB97X-D3(BJ) single points along a path, in PySCF (5 atoms): 398 s on 8 vCPUs (AMD EPYC).", "ωB97X-D3(BJ) saddle search and vibrations, and single points in four functionals, in PySCF (5 atoms): 625 s on 8 vCPUs (AMD EPYC).", "ωB97X-D3(BJ) relaxation of a complex, its vibrations, and single points in four functionals, in PySCF, 2 runs (5 atoms): 233 to 410 s each on 8 vCPUs (AMD EPYC).", "CCSD(T) in a triple-zeta basis, and MP2 in that and a quadruple-zeta one, in PySCF, 2 runs (5 atoms): 846 to 1,045 s each on 8 vCPUs (AMD EPYC).", "CCSD(T) in a triple-zeta basis, and MP2 in that and a quadruple-zeta one, in PySCF, 2 runs (2 to 3 atoms): 32 to 81 s each on 4 vCPUs (AMD EPYC)."]}